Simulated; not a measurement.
{"material": "F-43m BAs(111)B on P6₃/mmc InSe(0001)", "family": "junctions of semiconductors and insulators", "design": {"substrate": "InSe", "film": "BAs", "fit": 1}, "method": "One abrupt interface between two stoichiometric slabs in vacuum, at 0 K, with the film strained to the substrate. Indices are on the axes of each space group's standard setting. Each crystal was relaxed beforehand in r²SCAN+rVV10 in VASP. The learned potential PET-MAD ranked its faces and endings, and with D3 chose the arrangement, and but for magnetic metals and some other magnets set the film's thinning and inner displacements and each slab's far face, which DFT holds as they are. r²SCAN+rVV10 in our DFT code (PAW, 480 eV, dipole correction) relaxed up to 6 Å on each side of the interface, and the same atoms of each slab alone, for up to three pairs of endings. The values are those of the pair with the highest work of separation less the cost of its two cuts, which is the potential's less what the bare slabs gain in DFT. Band edges are those of the unstrained bulk crystals in HSE06, plus any spin–orbit shift, lined up by the atoms' potentials in each slab's middle, and followed to the interface along any field there. The spin–orbit shifts of InSe and BAs are from r²SCAN in VASP. A bare slab's levels follow its field only until a band edge reaches the Fermi level, but the dipole follows it all the way, as the joined cell's levels do.", "check_against_measurements": {"summary": "The valence offsets were compared with published measurements on 103 pairs, whatever face was measured, and the conduction offsets on 40, many of them derived from measured gaps. They were 0.91 and 0.93 eV off (root mean square). Half of the valence offsets were within 0.38 eV, but 19 missed by over 1 eV, and the worst by 3.9 eV. Sorted afterwards, those with a face that is said to be made neutral by a partly filled plane, or with a warning of a field, did no better than predicting no change, and those with a gap of over 6 eV were about 1.2 eV off. The work and the dipole are unchecked. About a fifth of the library was added after this comparison: most of its magnets, ordered alloys and semimetals, every crystal of over 24 atoms, and those with Pr, Nd or a noble gas.", "properties": {"valence offset": {"bar": "missed, with a mean error in a change of 0.92 eV, against a bar of 0.35 and 1.76 for predicting no change", "least_change_taken_as_resolved": "0.95 eV"}, "conduction offset": {"bar": "missed, with a mean error in a change of 0.70 eV, against a bar of 0.35 and 1.42 for predicting no change", "least_change_taken_as_resolved": "0.95 eV"}}}, "known_limit": "Our DFT code often warns that a k-mesh, which is shifted off Γ, lacks the crystal's symmetry. For 107 bulk crystals with that warning, the HSE06 gaps were within 0.1 eV of VASP's. Its effect on the slabs is untested.", "warnings": ["Nothing tests how far the two crystals would react in time, or whether this interface could be grown. Other faces, endings or oxygen contents can give very different values."], "caution": "Some of these results are doubtful; see the notes after them.", "substrate": {"formula": "InSe", "space_group": "P6_3/mmc", "lattice_lengths_A": [4.026, 4.026, 16.911], "face": "(0001)", "cells_in_the_ending": 1, "outer_planes_before_relaxing": "Se, In at 1.3 Å", "on_the_relaxed_bare_face": "each element's outermost atom lies at a depth of 0.0 Å for Se and 1.3 Å for In", "hse06_gap_eV": 1.12, "r2scan_rvv10_gap_without_spin_orbit_coupling_eV": 0.81, "spin_orbit_coupling_included": true, "bare_ionisation_energy_eV": 5.69, "bare_electron_affinity_eV": 4.57}, "film": {"formula": "BAs", "space_group": "F-43m", "lattice_lengths_A": [4.78, 4.78, 4.78], "face": "(111)B", "cells_in_the_ending": 4, "outer_planes_before_relaxing": "As₃, B₄ at 0.7 Å, As₄ at 2.8 Å", "on_the_relaxed_bare_face": "each element's outermost atom lies at a depth of 0.0 Å for As and 1.0 Å for B", "note": "The lattice lengths are the unstrained crystal's, and the bare levels the strained film's.", "hse06_gap_eV": 1.75, "r2scan_rvv10_gap_without_spin_orbit_coupling_eV": 1.34, "spin_orbit_coupling_included": true, "bare_ionisation_energy_eV": null, "bare_electron_affinity_eV": null}, "fit": "4 cells of BAs(111)B on 3 of InSe(0001), with [1-10] along [1-100], in 42.1 Å² and 100 atoms; the film is strained by +3.1% and +3.1% in the plane and −0.6% along its normal", "values": {"valence_offset_eV": 0.46, "conduction_offset_eV": 1.09, "work_of_separation_J_per_m2": 0.23, "shortest_distance_across_A": 3.48, "interface_dipole_eV": 0.4, "alignment": "staggered (type II), with the lower conduction edge in InSe and the higher valence edge in BAs"}, "standard_errors": {"valence_offset_eV": 0.06, "conduction_offset_eV": 0.06, "interface_dipole_eV": 0.06}, "definitions": {"valence_offset_eV": "The film's valence edge less the substrate's.", "conduction_offset_eV": "The film's conduction edge less the substrate's.", "work_of_separation_J_per_m2": "The energy to part the interface into two relaxed slabs, with the film still strained.", "shortest_distance_across_A": "The shortest distance between an atom of the substrate and one of the film.", "interface_dipole_eV": "How far joining raises the film's levels against the substrate's, from where a common vacuum level puts them.", "standard_errors": "Rough allowances for tied endings, a field in a slab, charge in r²SCAN's bands or a semimetal's gap on the k-mesh. They aren't statistical, and leave out the method's own error."}, "search": ["the learned potential PET-MAD, with D3's dispersion, relaxed 32 placings of 2 pairs of endings, and has a work of separation of 0.32 J/m² for this one", "InSe ends, before relaxing and in one cell of its face, in Se, In at 1.3 Å", "BAs(111)B is made neutral by a partly filled outer plane, and ends, before relaxing and in 4 cells of its face, in As₃, B₄ at 0.7 Å, As₄ at 2.8 Å"], "other_endings": ["in the same DFT with BAs ending in B, As₄ at 2.1 Å, B₄ at 2.8 Å, which ranks 0.07 J/m² behind: valence offset +0.47 eV, conduction offset +1.10 eV, dipole +0.30 eV and work of separation 0.20 J/m², with a bare ionisation energy of 5.53 eV for BAs and B–Se nearest across (its joined cell's furthest atom, of B, moved 2.38 Å; less sure, for states deep in a bare slab's gap, a rearranged joined cell and a rearranged bare slab)"], "bonding": "shortest distance across 3.48 Å (As–Se, the film's atom first); contacts within 1.17 times their covalent radii and 0.7 Å of both atoms' shortest: none", "structure": {"cell_A": [[0.0, 6.973, 0.0], [-6.038, -3.486, 0.0], [0.0, 0.0, 60.48]], "symbols": "Se In In Se Se In In Se Se In In Se Se In In Se Se In In Se Se In In Se Se In In Se Se In In Se Se In In Se As B B B B As As As As B B B B As As As As B B B B As As As As B B B B As As As As B B B B As As As As B B B B As As As As B B B B As As As As B B B B As As As", "substrate_atoms": 36, "positions_from_the_learned_potential_A": [[-4.02, 2.33, 6.82], [-2.01, 1.17, 8.09], [-2.01, 1.16, 10.89], [-4.03, 2.32, 12.16], [-2.01, 1.16, 15.29], [-4.03, 2.32, 16.55], [-4.03, 2.32, 19.34], [-2.01, 1.16, 20.61], [-4.03, 2.32, 23.74], [-2.01, 1.17, 25.01], [-2.0, 1.18, 27.81], [-4.04, 2.32, 29.04], [-6.03, -1.16, 6.82], [-4.02, -2.32, 8.09], [-4.03, -2.32, 10.89], [-6.04, -1.16, 12.16], [-4.03, -2.32, 15.29], [-6.04, -1.16, 16.55], [-6.04, -1.16, 19.34], [-4.03, -2.32, 20.61], [-6.04, -1.16, 23.74], [-4.03, -2.32, 25.01], [-4.07, -2.32, 27.81], [-0.01, 2.32, 29.14], [-2.01, -1.16, 6.82], [-6.03, 1.17, 8.09], [-6.04, 1.16, 10.89], [-2.01, 5.81, 12.16], [-6.04, 1.16, 15.29], [-2.01, 5.81, 16.55], [-2.01, 5.81, 19.34], [-6.04, 1.16, 20.61], [-2.01, 5.81, 23.74], [-6.04, 1.16, 25.01], [-6.04, 1.12, 27.81], [-2.02, 5.8, 29.01], [-2.08, 2.28, 53.66], [-4.09, -1.21, 51.83], [-3.84, 2.28, 52.12], [-1.2, 3.8, 52.11], [-1.2, 0.76, 52.12], [-2.08, 2.28, 51.04], [-2.08, 5.76, 51.63], [-5.1, 4.02, 51.63], [-5.11, 0.54, 51.63], [-2.06, 5.77, 49.42], [-2.07, 2.27, 49.07], [-5.1, 0.54, 49.42], [-5.09, 4.0, 49.42], [-0.03, 2.27, 48.67], [-0.06, 5.76, 48.73], [-3.09, 4.05, 48.67], [-3.1, 0.51, 48.67], [-0.06, 5.76, 46.61], [-0.06, 2.27, 46.61], [-3.08, 0.53, 46.61], [-3.08, 4.02, 46.61], [-4.08, -1.21, 45.94], [-4.08, 2.27, 45.94], [-1.07, 4.02, 45.94], [-1.07, 0.53, 45.94], [-4.08, 2.27, 43.87], [-4.08, -1.21, 43.87], [-1.07, 0.53, 43.87], [-1.07, 4.02, 43.87], [-2.07, 5.76, 43.2], [-2.07, 2.27, 43.2], [-5.09, 0.53, 43.2], [-5.09, 4.02, 43.2], [-2.07, 2.27, 41.12], [-2.07, 5.76, 41.12], [-5.09, 4.02, 41.12], [-5.09, 0.53, 41.12], [-0.06, 5.76, 40.46], [-0.06, 2.27, 40.46], [-3.08, 0.53, 40.46], [-3.08, 4.02, 40.46], [-0.06, 2.27, 38.38], [-0.06, 5.76, 38.38], [-3.08, 4.02, 38.38], [-3.08, 0.53, 38.38], [-4.08, 2.27, 37.71], [-4.08, -1.21, 37.71], [-1.07, 0.53, 37.71], [-1.07, 4.02, 37.71], [-4.08, -1.21, 35.6], [-4.08, 2.27, 35.74], [-1.07, 4.02, 35.59], [-1.07, 0.52, 35.59], [-2.12, 2.27, 34.96], [-2.07, 5.76, 34.93], [-5.07, 3.98, 34.96], [-5.07, 0.57, 34.96], [-2.07, 5.76, 32.88], [-2.99, 2.28, 33.07], [-4.63, 1.33, 33.07], [-4.63, 3.22, 33.07], [-0.09, 5.76, 31.96], [-3.06, 4.04, 31.96], [-3.06, 0.51, 31.96]], "relaxed_positions_A": [[-4.02, 2.33, 6.82], [-2.01, 1.17, 8.09], [-2.01, 1.16, 10.89], [-4.03, 2.32, 12.16], [-2.01, 1.16, 15.29], [-4.03, 2.32, 16.55], [-4.03, 2.32, 19.34], [-2.01, 1.16, 20.61], [-4.03, 2.32, 23.74], [-2.01, 1.17, 25.01], [-2.0, 1.18, 27.8], [-4.04, 2.32, 29.04], [-6.03, -1.16, 6.82], [-4.02, -2.32, 8.09], [-4.03, -2.32, 10.89], [-6.04, -1.16, 12.16], [-4.03, -2.32, 15.29], [-6.04, -1.16, 16.55], [-6.04, -1.16, 19.34], [-4.03, -2.32, 20.61], [-6.04, -1.16, 23.74], [-4.03, -2.32, 25.01], [-4.07, -2.32, 27.8], [-0.01, 2.32, 29.13], [-2.01, -1.16, 6.82], [-6.03, 1.17, 8.09], [-6.04, 1.16, 10.89], [-2.01, 5.81, 12.16], [-6.04, 1.16, 15.29], [-2.01, 5.81, 16.55], [-2.01, 5.81, 19.34], [-6.04, 1.16, 20.61], [-2.01, 5.81, 23.74], [-6.04, 1.16, 25.01], [-6.03, 1.12, 27.8], [-2.02, 5.8, 29.0], [-2.07, 2.29, 53.62], [-4.08, -1.2, 51.79], [-3.84, 2.28, 52.08], [-1.19, 3.81, 52.07], [-1.19, 0.76, 52.08], [-2.08, 2.29, 51.0], [-2.07, 5.77, 51.59], [-5.09, 4.02, 51.59], [-5.1, 0.54, 51.59], [-2.05, 5.77, 49.38], [-2.06, 2.28, 49.03], [-5.09, 0.54, 49.38], [-5.09, 4.0, 49.38], [-0.02, 2.27, 48.63], [-0.05, 5.76, 48.69], [-3.08, 4.05, 48.63], [-3.09, 0.52, 48.62], [-0.05, 5.77, 46.57], [-0.05, 2.28, 46.57], [-3.07, 0.54, 46.57], [-3.07, 4.02, 46.57], [-4.08, -1.21, 45.9], [-4.08, 2.28, 45.9], [-1.06, 4.02, 45.9], [-1.06, 0.54, 45.9], [-4.08, 2.28, 43.83], [-4.08, -1.21, 43.83], [-1.06, 0.54, 43.83], [-1.06, 4.02, 43.83], [-2.06, 5.77, 43.16], [-2.06, 2.28, 43.16], [-5.08, 0.54, 43.16], [-5.08, 4.02, 43.16], [-2.06, 2.28, 41.08], [-2.06, 5.77, 41.08], [-5.08, 4.02, 41.08], [-5.08, 0.54, 41.08], [-0.05, 5.77, 40.41], [-0.05, 2.28, 40.41], [-3.07, 0.54, 40.41], [-3.07, 4.02, 40.41], [-0.05, 2.28, 38.34], [-0.05, 5.77, 38.34], [-3.07, 4.02, 38.34], [-3.07, 0.54, 38.34], [-4.08, 2.28, 37.67], [-4.08, -1.21, 37.67], [-1.06, 0.54, 37.67], [-1.06, 4.02, 37.67], [-4.07, -1.21, 35.55], [-4.08, 2.28, 35.7], [-1.06, 4.03, 35.55], [-1.06, 0.53, 35.55], [-2.12, 2.28, 34.92], [-2.07, 5.76, 34.88], [-5.06, 3.98, 34.92], [-5.06, 0.58, 34.93], [-2.07, 5.75, 32.82], [-3.0, 2.29, 33.03], [-4.61, 1.35, 33.04], [-4.62, 3.21, 33.03], [-0.11, 5.77, 31.91], [-3.04, 4.07, 31.92], [-3.04, 0.48, 31.91]], "largest_force_eV_per_A": 0.054}, "notes_on_the_results": {"warnings": ["The slab of BAs carries a field, by which its levels are put 0.38 eV higher at the interface than in its middle. The values are less sure for that.", "In the slab of BAs, the elements' potentials have shifted from the bulk's by amounts that differ by 0.26 eV, and their mean places its edges.", "Alone, the slab of BAs has states deep in its gap, as a face that isn't fully reconstructed does. Its bare levels, the dipole and the work may therefore be far from a real surface's, and so may the line-up where the crystals hardly bond.", "The joined cell has next to no gap in r²SCAN, so the offsets depend on how the states there are filled."], "why_null": "Values of bare_ionisation_energy_eV and bare_electron_affinity_eV that aren't known to be sound are left out."}, "run_times": ["structure search with the learned potential PET-MAD and D3 (100 atoms): 232 s on 16 vCPUs (AMD EPYC).", "r²SCAN+rVV10 potentials and edges of a bulk crystal in our DFT code, 2 runs (2 to 8 atoms): 4 to 8 s each on 16 vCPUs (AMD EPYC, Intel Xeon).", "HSE06 band edges of a bulk crystal in our DFT code, 2 runs (2 to 8 atoms): 8 to 14 s each on 16 vCPUs (Intel Xeon).", "r²SCAN+rVV10 relaxation of a slab in our DFT code, 5 runs (36 to 100 atoms): 84 to 1,250 s each on 16 vCPUs (AMD EPYC, Intel Xeon).", "r²SCAN+rVV10 single point of a slab in our DFT code, 5 runs (36 to 100 atoms): 46 to 235 s each on 16 vCPUs (Intel Xeon).", "HSE06 band edges of InSe, at listed points and over the zone, in our DFT code (8 atoms): 12 s on 16 vCPUs (Intel Xeon).", "HSE06 band edges of BAs, at listed points and over the zone, in our DFT code (2 atoms): 9 s on 16 vCPUs (AMD EPYC)."]}